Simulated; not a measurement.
{"series": "OH replaced by Cl, on α-quartz SiO₂(10-10) with 7.6 vicinal silanols per nm²", "what_changes": "the coverage", "about": "These values are gathered from the members' own records, and the series may have further members that aren't given here. A pair of members is compared in the methods that have both. The methods disagree on it if two put it in opposite orders, each by more than any stated margin, and it's otherwise too close to tell if one is within that margin. Signs are counted likewise. A percentage is null where the mean size is within the margin. Agreement between methods doesn't show that they're right.", "quantities": [{"quantity": "the mean energy of OH(surface) + HCl(g) → Cl(surface) + H₂O(g), in eV", "methods_and_checks": ["r²SCAN+rVV10, on the lowest structures that a search on learned potentials and DFT's relaxations found. A mean or a change counts from the starting surface. RPBE, rev-vdW-DF2 and HSE06 are single points on the r²SCAN+rVV10 structures and lattice, and of those only rev-vdW-DF2 has dispersion. The cell keeps the untreated lattice, so a modified layer can be strained. Energies have no zero-point, thermal or spin–orbit terms, and none is a barrier. These values haven't been checked against measurements."], "members": [{"member": "0.8 per nm², or 1/5 for each (1×1) cell of the unreconstructed face", "note": "The added atoms lie on the surface, and break none of its back bonds.", "r²SCAN+rVV10": 0.52, "RPBE": 0.55, "rev-vdW-DF2": 0.5, "HSE06": 0.57}, {"member": "2.3 per nm², or 3/5 for each (1×1) cell of the unreconstructed face", "note": "The added atoms lie on the surface, and break none of its back bonds.", "r²SCAN+rVV10": 0.46, "RPBE": 0.51, "rev-vdW-DF2": 0.46, "HSE06": 0.53}, {"member": "5.3 per nm², or 7/5 for each (1×1) cell of the unreconstructed face", "note": "The added atoms lie on the surface, and break none of its back bonds.", "r²SCAN+rVV10": 0.43, "RPBE": 0.48, "rev-vdW-DF2": 0.42, "HSE06": 0.49}, {"member": "7.6 per nm², or 2 for each (1×1) cell of the unreconstructed face", "note": "The added atoms lie on the surface, and break none of its back bonds.", "r²SCAN+rVV10": 0.42, "RPBE": 0.48, "rev-vdW-DF2": 0.41, "HSE06": 0.48}], "agreement": {"margin": 0.03, "all methods": {"on_each_member's_sign": {"agree": 4, "disagree": 0}, "on_each_pair's_order": {"agree": 3, "disagree": 0, "too_close_to_tell": 3}}, "RPBE against r²SCAN+rVV10": {"on_each_member's_sign": {"agree": 4, "disagree": 0}, "on_each_pair's_order": {"agree": 3, "disagree": 0, "too_close_to_tell": 3}, "mean_difference": 0.0475, "mean_absolute_difference_as_percent_of_the_mean_size": 10.4, "mean_absolute_difference_in_changes_between_members_as_percent_of_their_mean_size": 27.3}, "rev-vdW-DF2 against r²SCAN+rVV10": {"on_each_member's_sign": {"agree": 4, "disagree": 0}, "on_each_pair's_order": {"agree": 4, "disagree": 0, "too_close_to_tell": 2}, "mean_difference": -0.01, "mean_absolute_difference_as_percent_of_the_mean_size": 2.2, "mean_absolute_difference_in_changes_between_members_as_percent_of_their_mean_size": 18.2}, "HSE06 against r²SCAN+rVV10": {"on_each_member's_sign": {"agree": 4, "disagree": 0}, "on_each_pair's_order": {"agree": 4, "disagree": 0, "too_close_to_tell": 2}, "mean_difference": 0.06, "mean_absolute_difference_as_percent_of_the_mean_size": 13.1, "mean_absolute_difference_in_changes_between_members_as_percent_of_their_mean_size": 18.2}}}, {"quantity": "the rise of the vacuum level over the slab's inside, in eV", "methods_and_checks": ["r²SCAN+rVV10, on the lowest structures that a search on learned potentials and DFT's relaxations found. A mean or a change counts from the starting surface. RPBE, rev-vdW-DF2 and HSE06 are single points on the r²SCAN+rVV10 structures and lattice, and of those only rev-vdW-DF2 has dispersion. The cell keeps the untreated lattice, so a modified layer can be strained. Energies have no zero-point, thermal or spin–orbit terms, and none is a barrier. These values haven't been checked against measurements."], "members": [{"member": "0.8 per nm², or 1/5 for each (1×1) cell of the unreconstructed face", "r²SCAN+rVV10": 0.07, "RPBE": 0.07, "rev-vdW-DF2": 0.07, "HSE06": 0.07}, {"member": "2.3 per nm², or 3/5 for each (1×1) cell of the unreconstructed face", "r²SCAN+rVV10": -0.18, "RPBE": -0.16, "rev-vdW-DF2": -0.19, "HSE06": -0.19}, {"member": "5.3 per nm², or 7/5 for each (1×1) cell of the unreconstructed face", "r²SCAN+rVV10": 0.17, "RPBE": 0.19, "rev-vdW-DF2": 0.13, "HSE06": 0.16}, {"member": "7.6 per nm², or 2 for each (1×1) cell of the unreconstructed face", "r²SCAN+rVV10": 0.29, "RPBE": 0.3, "rev-vdW-DF2": 0.24, "HSE06": 0.27}], "agreement": {"margin": 0.03, "all methods": {"on_each_member's_sign": {"agree": 4, "disagree": 0}, "on_each_pair's_order": {"agree": 6, "disagree": 0}}, "RPBE against r²SCAN+rVV10": {"on_each_member's_sign": {"agree": 4, "disagree": 0}, "on_each_pair's_order": {"agree": 6, "disagree": 0}, "mean_difference": 0.0125, "mean_absolute_difference_as_percent_of_the_mean_size": 7.0, "mean_absolute_difference_in_changes_between_members_as_percent_of_their_mean_size": 4.6}, "rev-vdW-DF2 against r²SCAN+rVV10": {"on_each_member's_sign": {"agree": 4, "disagree": 0}, "on_each_pair's_order": {"agree": 6, "disagree": 0}, "mean_difference": -0.025, "mean_absolute_difference_as_percent_of_the_mean_size": 14.1, "mean_absolute_difference_in_changes_between_members_as_percent_of_their_mean_size": 11.9}, "HSE06 against r²SCAN+rVV10": {"on_each_member's_sign": {"agree": 4, "disagree": 0}, "on_each_pair's_order": {"agree": 6, "disagree": 0}, "mean_difference": -0.01, "mean_absolute_difference_as_percent_of_the_mean_size": 5.6, "mean_absolute_difference_in_changes_between_members_as_percent_of_their_mean_size": 4.0}}}, {"quantity": "the energy to take off SiCl₄(g), in eV", "methods_and_checks": ["r²SCAN+rVV10. Each value is one local removal from the lowest structure that a search found, with ligands from within 5 Å. What stays behind was only relaxed, so a value is an upper bound, and can jump by several eV between members with the atom that was within reach and how well its hole heals. All the methods share those structures, so their agreement doesn't make such a jump a trend in etching. None has been checked against a measurement. RPBE, rev-vdW-DF2 and HSE06 are single points on the r²SCAN+rVV10 structures and lattice, and of those only rev-vdW-DF2 has dispersion. The cell keeps the untreated lattice, so a modified layer can be strained. Energies have no zero-point, thermal or spin–orbit terms, and none is a barrier."], "members": [{"member": "5.3 per nm², or 7/5 for each (1×1) cell of the unreconstructed face", "note": "Bonds cut: 3 Si–O and 3 Si–Cl. It had 1 of its 4 ligands, and took 3 from other atoms.", "r²SCAN+rVV10": 7.22, "RPBE": 5.11, "rev-vdW-DF2": 6.68, "HSE06": 6.27}, {"member": "7.6 per nm², or 2 for each (1×1) cell of the unreconstructed face", "note": "Bonds cut: 3 Si–O and 3 Si–Cl. It had 1 of its 4 ligands, and took 3 from other atoms.", "r²SCAN+rVV10": 4.37, "RPBE": 1.46, "rev-vdW-DF2": 3.72, "HSE06": 3.05}], "agreement": {"margin": 0.03, "all methods": {"on_each_member's_sign": {"agree": 2, "disagree": 0}, "on_each_pair's_order": {"agree": 1, "disagree": 0}}, "RPBE against r²SCAN+rVV10": {"on_each_member's_sign": {"agree": 2, "disagree": 0}, "on_each_pair's_order": {"agree": 1, "disagree": 0}, "mean_difference": -2.51, "mean_absolute_difference_as_percent_of_the_mean_size": 43.3, "mean_absolute_difference_in_changes_between_members_as_percent_of_their_mean_size": 28.1}, "rev-vdW-DF2 against r²SCAN+rVV10": {"on_each_member's_sign": {"agree": 2, "disagree": 0}, "on_each_pair's_order": {"agree": 1, "disagree": 0}, "mean_difference": -0.595, "mean_absolute_difference_as_percent_of_the_mean_size": 10.3, "mean_absolute_difference_in_changes_between_members_as_percent_of_their_mean_size": 3.9}, "HSE06 against r²SCAN+rVV10": {"on_each_member's_sign": {"agree": 2, "disagree": 0}, "on_each_pair's_order": {"agree": 1, "disagree": 0}, "mean_difference": -1.14, "mean_absolute_difference_as_percent_of_the_mean_size": 19.6, "mean_absolute_difference_in_changes_between_members_as_percent_of_their_mean_size": 13.0}}}]}